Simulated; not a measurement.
{"material": "Im-3m Fe(110) on I4/mmm Ba₄As₂O(001)", "family": "metals on semiconductors and insulators", "design": {"substrate": "Ba4As2O", "film": "Fe", "fit": 1}, "method": "One abrupt interface between two stoichiometric slabs in vacuum, at 0 K, with the film strained to the substrate. Indices are on the axes of each space group's standard setting. Each crystal was relaxed beforehand in r²SCAN+rVV10 in VASP. The learned potential PET-MAD ranked its faces and endings, and with D3 chose the arrangement, and but for magnetic metals and some other magnets set the film's thinning and inner displacements and each slab's far face, which DFT holds as they are. r²SCAN+rVV10 in our DFT code (PAW, 480 eV, dipole correction) relaxed up to 6 Å on each side of the interface, and the same atoms of each slab alone, for up to three pairs of endings. The values are those of the pair with the highest work of separation less the cost of its two cuts, which is the potential's less what the bare slabs gain in DFT. Band edges are those of the unstrained bulk crystals in HSE06, plus any spin–orbit shift from r²SCAN in VASP, lined up by the atoms' potentials in each slab's middle, and followed to the interface along any field there.", "check_against_measurements": {"summary": "The barriers were compared with published measurements on 249 pairs, whatever face was measured and with a pair's two barriers related by its measured gap, and were 0.45 eV off for electrons and 0.53 for holes (root mean square), with the largest misses on wide gaps. Their differences between two substrates under one metal beat predicting none, though for electrons only narrowly without the gaps of over 5 eV, but those between two metals on one substrate didn't: they were 0.44 eV off against 0.38, though 70% of those measured at 0.2 eV or more had the right sign. The works were compared with those of 62 pairs, mostly from liquid drops on ceramics or glass and then raised by 28% (the median by which the solid metals' calculated surface energies exceed their liquids' measured surface tensions), and were 0.76 J/m² too high on average, most of all on nitrides, SiC and diamond, and their differences were worse than predicting none (1.04 against 0.54 J/m²). The dipole is unchecked. Where two metals' barriers were calculated to differ by 0.65 eV or more, the measured difference was typically a third of that, so a ranking of metals is the calculation's, and may not hold in real contacts. The 25 electron barriers that were calculated at 0.6 eV or less, with 1.5 eV or more for holes, were 0.5 eV too low on average. About a fifth of the library was added after this comparison: most of its magnets, ordered alloys and semimetals, every crystal of over 24 atoms, and those with Pr, Nd or a noble gas. Eleven electron barriers with those metals, seven of them Cr's, were then 0.77 eV off, or 0.43 without Cr on BN, which was 2.2 eV too low. Three more were stopped unfinished.", "properties": {"electron barrier": {"bar": "missed, with an error in a change of substrate of 0.63 eV, against a bar of 0.40 and 1.31 for predicting no change", "least_change_taken_as_resolved": "0.65 eV"}, "hole barrier": {"bar": "missed, with an error in a change of substrate of 0.80 eV, against a bar of 0.40 and 1.71 for predicting no change", "least_change_taken_as_resolved": "0.8 eV"}}, "failed": {"a barrier's change between two metals on one substrate": "an error of 0.44 eV, against a bar of 0.40 and 0.38 for predicting no change", "work of separation": "an error in a change of 1.04 J/m², against a bar of 0.45 and 0.54 for predicting no change"}}, "known_limit": "Against measurements of liquid metals on crystals with a gap, this method's works of separation did worse than predicting no change. They are those of ideal, clean faces, and can be many times the measured ones, above all on diamond, SiC and nitrides. Our DFT code often warns that a k-mesh, which is shifted off Γ, lacks the crystal's symmetry. For 107 bulk crystals with that warning, the HSE06 gaps were within 0.1 eV of VASP's. Its effect on the slabs is untested.", "warnings": ["Nothing tests how far the two crystals would react in time, or whether this interface could be grown. Other faces, endings or oxygen contents can give very different values."], "caution": "Some of these results are doubtful; see the notes after them.", "substrate": {"formula": "Ba4As2O", "space_group": "I4/mmm", "lattice_lengths_A": [5.136, 5.136, 17.242], "face": "(001)", "cells_in_the_ending": 1, "outer_planes_before_relaxing": "Ba, As at 0.7 Å", "on_the_relaxed_bare_face": "each element's outermost atom lies at a depth of 0.0 Å for Ba, 0.6 Å for As and 2.5 Å for O", "hse06_gap_eV": 1.13, "r2scan_rvv10_gap_without_spin_orbit_coupling_eV": 0.94, "spin_orbit_coupling_included": true, "bare_ionisation_energy_eV": 3.37, "bare_electron_affinity_eV": 2.24}, "film": {"formula": "Fe", "space_group": "Im-3m", "lattice_lengths_A": [2.855, 2.855, 2.855], "face": "(110)", "cells_in_the_ending": 1, "outer_planes_before_relaxing": "Fe, Fe at 2.0 Å", "note": "The lattice lengths are the unstrained crystal's, and the bare levels the strained film's.", "bare_work_function_eV": 4.95}, "fit": "9 cells of Fe(110) on 2 of Ba₄As₂O(001), with [1-1-1] along [1-10], in 52.8 Å² and 96 atoms; the film is strained by +3.9% and −2.1% in the plane and −1.0% along its normal", "values": {"electron_barrier_eV": -0.1, "hole_barrier_eV": 1.23, "work_of_separation_J_per_m2": 1.39, "shortest_distance_across_A": 2.59, "interface_dipole_eV": 2.81}, "standard_errors": {"electron_barrier_eV": 0.2, "hole_barrier_eV": 0.2, "interface_dipole_eV": 0.2}, "definitions": {"electron_barrier_eV": "The substrate's conduction edge less the Fermi level.", "hole_barrier_eV": "The Fermi level less the substrate's valence edge.", "work_of_separation_J_per_m2": "The energy to part the interface into two relaxed slabs, with the film still strained.", "shortest_distance_across_A": "The shortest distance between an atom of the substrate and one of the film.", "interface_dipole_eV": "How far joining raises the film's levels against the substrate's, from where a common vacuum level puts them.", "standard_errors": "Rough allowances for tied endings, a field in a slab, charge in r²SCAN's bands or a semimetal's gap on the k-mesh. They aren't statistical, and leave out the method's own error."}, "search": ["the learned potential PET-MAD, with D3's dispersion, relaxed 32 placings, and has a work of separation of 1.78 J/m² for this one", "Ba₄As₂O ends, before relaxing and in one cell of its face, in Ba, As at 0.7 Å", "the potential has no spin, and was given Cr in place of Fe", "in the search, ferromagnetic Fe kept its bulk's structure throughout"], "other_endings": [], "bonding": "shortest distance across 2.59 Å (Fe–Ba, the film's atom first); contacts within 1.17 times their covalent radii and 0.7 Å of both atoms' shortest: Fe–Ba 9.5 per nm² at 2.59–3.29 Å, Fe–As 11.4 per nm² at 2.60–2.80 Å", "structure": {"cell_A": [[5.136, 5.136, 0.0], [-5.136, 5.136, 0.0], [0.0, 0.0, 50.4]], "symbols": "Ba As Ba Ba O As Ba Ba As Ba Ba O As Ba Ba As Ba Ba O As Ba Ba As Ba Ba O As Ba Ba As Ba Ba O As Ba Ba As Ba Ba O As Ba Fe Fe Fe Fe Fe Fe Fe Fe Fe Fe Fe Fe Fe Fe Fe Fe Fe Fe Fe Fe Fe Fe Fe Fe Fe Fe Fe Fe Fe Fe Fe Fe Fe Fe Fe Fe Fe Fe Fe Fe Fe Fe Fe Fe Fe Fe Fe Fe Fe Fe Fe Fe Fe Fe", "substrate_atoms": 42, "positions_from_the_learned_potential_A": [[0.0, 0.01, 7.52], [2.56, 2.57, 8.25], [-2.57, 5.14, 10.5], [-0.0, 2.57, 10.5], [0.0, 0.0, 10.08], [2.57, 2.57, 12.99], [0.0, 0.0, 13.67], [2.57, 2.57, 16.25], [0.0, 0.0, 16.93], [0.0, 2.57, 19.27], [-2.57, 5.14, 19.27], [2.57, 2.57, 19.27], [0.0, 0.0, 21.61], [2.57, 2.57, 22.29], [0.0, 0.0, 24.87], [2.57, 2.57, 25.55], [-2.62, 5.35, 27.63], [-0.33, 2.49, 28.06], [-0.04, 10.2, 27.78], [2.18, 2.66, 30.81], [0.3, 9.9, 30.47], [0.0, 5.15, 7.52], [2.56, 7.7, 8.25], [2.57, 5.14, 10.5], [-0.0, 7.71, 10.5], [0.0, 5.14, 10.08], [-2.57, 2.57, 12.99], [0.0, 5.14, 13.67], [-2.57, 2.57, 16.25], [0.0, 5.14, 16.93], [0.0, 7.7, 19.27], [2.57, 5.14, 19.27], [-2.57, 2.57, 19.27], [0.0, 5.14, 21.61], [-2.57, 2.57, 22.29], [0.0, 5.14, 24.87], [-2.57, 2.57, 25.55], [2.51, 4.81, 28.22], [0.2, 7.64, 27.64], [-0.04, 5.07, 27.79], [2.72, 7.24, 30.81], [-0.42, 5.24, 30.48], [3.63, 4.38, 42.88], [3.34, 5.81, 40.88], [3.63, 4.38, 38.88], [3.34, 5.81, 36.88], [3.63, 4.38, 34.88], [3.34, 5.81, 32.89], [0.77, 8.38, 42.88], [-4.65, 4.67, 40.88], [0.77, 8.38, 38.88], [-4.65, 4.67, 36.88], [0.77, 8.38, 34.88], [-4.65, 4.67, 32.89], [1.91, 2.67, 42.88], [1.63, 4.1, 40.88], [1.91, 2.67, 38.88], [1.63, 4.1, 36.88], [1.91, 2.67, 34.88], [1.63, 4.1, 32.89], [-0.94, 6.67, 42.88], [-1.23, 8.09, 40.88], [-0.94, 6.67, 38.88], [-1.23, 8.09, 36.88], [-0.94, 6.67, 34.88], [-1.23, 8.09, 32.89], [1.34, 5.53, 42.88], [1.06, 6.95, 40.88], [1.34, 5.53, 38.88], [1.06, 6.95, 36.88], [1.34, 5.53, 34.88], [1.06, 6.95, 32.89], [0.2, 0.96, 42.88], [-0.08, 2.39, 40.88], [0.2, 0.96, 38.88], [-0.08, 2.39, 36.88], [0.2, 0.96, 34.88], [-0.08, 2.39, 32.89], [-2.65, 4.95, 42.88], [-2.94, 6.38, 40.88], [-2.65, 4.95, 38.88], [-2.94, 6.38, 36.88], [-2.65, 4.95, 34.88], [-2.94, 6.38, 32.89], [-0.37, 3.81, 42.88], [-0.65, 5.24, 40.88], [-0.37, 3.81, 38.88], [-0.65, 5.24, 36.88], [-0.37, 3.81, 34.88], [-0.65, 5.24, 32.89], [-2.08, 2.1, 42.88], [-2.37, 3.53, 40.88], [-2.08, 2.1, 38.88], [-2.37, 3.53, 36.88], [-2.08, 2.1, 34.88], [-2.37, 3.53, 32.89]], "relaxed_positions_A": [[0.0, 0.01, 7.52], [2.56, 2.57, 8.25], [-2.57, 5.14, 10.5], [-0.0, 2.57, 10.5], [0.0, 0.0, 10.08], [2.57, 2.57, 12.99], [0.0, 0.0, 13.67], [2.57, 2.57, 16.25], [0.0, 0.0, 16.93], [0.0, 2.57, 19.27], [-2.57, 5.14, 19.27], [2.57, 2.57, 19.27], [0.0, 0.0, 21.61], [2.57, 2.57, 22.29], [0.0, 0.0, 24.87], [2.57, 2.57, 25.55], [-2.6, 5.4, 27.71], [-0.31, 2.51, 28.02], [-0.04, 10.22, 27.6], [2.2, 2.57, 30.63], [0.23, 9.88, 30.52], [0.0, 5.15, 7.52], [2.56, 7.7, 8.25], [2.57, 5.14, 10.5], [-0.0, 7.71, 10.5], [0.0, 5.14, 10.08], [-2.57, 2.57, 12.99], [0.0, 5.14, 13.67], [-2.57, 2.57, 16.25], [0.0, 5.14, 16.93], [0.0, 7.7, 19.27], [2.57, 5.14, 19.27], [-2.57, 2.57, 19.27], [0.0, 5.14, 21.61], [-2.57, 2.57, 22.29], [0.0, 5.14, 24.87], [-2.57, 2.57, 25.55], [2.53, 4.81, 28.12], [0.27, 7.65, 27.7], [-0.03, 5.09, 27.6], [2.69, 7.32, 30.63], [-0.38, 5.25, 30.53], [3.62, 4.39, 42.9], [3.34, 5.82, 40.9], [3.62, 4.39, 38.9], [3.33, 5.82, 36.89], [3.61, 4.4, 34.87], [3.3, 5.84, 32.83], [0.77, 8.38, 42.9], [-4.65, 4.67, 40.9], [0.77, 8.38, 38.9], [-4.65, 4.68, 36.9], [0.78, 8.36, 34.92], [-4.73, 4.66, 33.11], [1.91, 2.68, 42.9], [1.62, 4.1, 40.9], [1.91, 2.68, 38.9], [1.63, 4.1, 36.89], [1.92, 2.67, 34.84], [1.66, 4.08, 32.83], [-0.94, 6.67, 42.9], [-1.23, 8.1, 40.9], [-0.94, 6.67, 38.9], [-1.23, 8.11, 36.9], [-0.95, 6.7, 34.92], [-1.25, 8.04, 32.84], [1.34, 5.53, 42.9], [1.05, 6.96, 40.9], [1.34, 5.53, 38.9], [1.06, 6.95, 36.9], [1.35, 5.52, 34.87], [1.07, 7.02, 32.84], [0.2, 0.96, 42.9], [-0.09, 2.39, 40.9], [0.2, 0.96, 38.9], [-0.09, 2.39, 36.9], [0.18, 1.0, 34.9], [-0.09, 2.39, 32.81], [-2.66, 4.96, 42.9], [-2.94, 6.39, 40.9], [-2.66, 4.96, 38.9], [-2.94, 6.39, 36.89], [-2.66, 4.96, 34.88], [-2.94, 6.29, 32.8], [-0.37, 3.82, 42.9], [-0.66, 5.24, 40.9], [-0.37, 3.82, 38.9], [-0.66, 5.24, 36.9], [-0.36, 3.78, 34.9], [-0.59, 5.27, 33.11], [-2.08, 2.11, 42.9], [-2.37, 3.53, 40.9], [-2.08, 2.11, 38.9], [-2.37, 3.53, 36.89], [-2.09, 2.12, 34.84], [-2.38, 3.63, 32.8]], "largest_force_eV_per_A": 0.032}, "notes_on_the_results": {"warnings": ["The Fermi level has reached r²SCAN's own conduction band, whose carriers hold it back, so the barriers are less sure. The edges are read just behind the relaxed atoms.", "A negative barrier's size isn't reliable, since the edges were corrected after the charge had settled, and the k-mesh misses the band's extremum. It means that there is little or no barrier, and that the other is about the gap."]}, "run_times": ["structure search with the learned potential PET-MAD and D3 (96 atoms): 95 s on 16 vCPUs (AMD EPYC).", "r²SCAN+rVV10 potentials and edges of a bulk crystal in our DFT code (7 atoms): 6 s on 16 vCPUs (AMD EPYC).", "HSE06 band edges of a bulk crystal in our DFT code (7 atoms): 10 s on 16 vCPUs (AMD EPYC).", "r²SCAN+rVV10 relaxation of a slab in our DFT code, 3 runs (42 to 96 atoms): 38 to 1,927 s each on 16 vCPUs (Intel Xeon).", "r²SCAN+rVV10 single point of a slab in our DFT code (96 atoms): 527 s on 60 vCPUs (Intel Xeon).", "r²SCAN+rVV10 single point of a slab in our DFT code, 2 runs (42 to 54 atoms): 87 to 90 s each on 16 vCPUs (Intel Xeon)."]}